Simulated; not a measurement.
{"material": "Pbca PdS₂(001) on I4/mmm Ba₄As₂O(001)", "family": "junctions of semiconductors and insulators", "design": {"substrate": "Ba4As2O", "film": "PdS2", "fit": 1}, "method": "One abrupt interface between two stoichiometric slabs in vacuum, at 0 K, with the film strained to the substrate. Indices are on the axes of each space group's standard setting. Each crystal was relaxed beforehand in r²SCAN+rVV10 in VASP. The learned potential PET-MAD ranked its faces and endings, and with D3 chose the arrangement, and but for magnetic metals and some other magnets set the film's thinning and inner displacements and each slab's far face, which DFT holds as they are. r²SCAN+rVV10 in our DFT code (PAW, 480 eV, dipole correction) relaxed up to 6 Å on each side of the interface, and the same atoms of each slab alone, for up to three pairs of endings. The values are those of the pair with the highest work of separation less the cost of its two cuts, which is the potential's less what the bare slabs gain in DFT. Band edges are those of the unstrained bulk crystals in HSE06, plus any spin–orbit shift from r²SCAN in VASP, lined up by the atoms' potentials in each slab's middle, and followed to the interface along any field there.", "check_against_measurements": {"summary": "The valence offsets were compared with published measurements on 103 pairs, whatever face was measured, and the conduction offsets on 40, many of them derived from measured gaps. They were 0.91 and 0.93 eV off (root mean square). Half of the valence offsets were within 0.38 eV, but 19 missed by over 1 eV, and the worst by 3.9 eV. Sorted afterwards, those with a face that is said to be made neutral by a partly filled plane, or with a warning of a field, did no better than predicting no change, and those with a gap of over 6 eV were about 1.2 eV off. The work and the dipole are unchecked. About a fifth of the library was added after this comparison: most of its magnets, ordered alloys and semimetals, every crystal of over 24 atoms, and those with Pr, Nd or a noble gas.", "properties": {"valence offset": {"bar": "missed, with a mean error in a change of 0.92 eV, against a bar of 0.35 and 1.76 for predicting no change", "least_change_taken_as_resolved": "0.95 eV"}, "conduction offset": {"bar": "missed, with a mean error in a change of 0.70 eV, against a bar of 0.35 and 1.42 for predicting no change", "least_change_taken_as_resolved": "0.95 eV"}}}, "known_limit": "Our DFT code often warns that a k-mesh, which is shifted off Γ, lacks the crystal's symmetry. For 107 bulk crystals with that warning, the HSE06 gaps were within 0.1 eV of VASP's. Its effect on the slabs is untested.", "warnings": ["Nothing tests how far the two crystals would react in time, or whether this interface could be grown. Other faces, endings or oxygen contents can give very different values."], "caution": "Some of these results are doubtful; see the notes after them.", "substrate": {"formula": "Ba4As2O", "space_group": "I4/mmm", "lattice_lengths_A": [5.136, 5.136, 17.242], "face": "(001)", "cells_in_the_ending": 1, "outer_planes_before_relaxing": "Ba, As at 0.7 Å", "on_the_relaxed_bare_face": "each element's outermost atom lies at a depth of 0.0 Å for Ba, 0.7 Å for As and 2.5 Å for O", "hse06_gap_eV": 1.13, "r2scan_rvv10_gap_without_spin_orbit_coupling_eV": 0.94, "spin_orbit_coupling_included": true, "bare_ionisation_energy_eV": 3.28, "bare_electron_affinity_eV": 2.15}, "film": {"formula": "PdS2", "space_group": "Pbca", "lattice_lengths_A": [5.48, 5.559, 7.543], "face": "(001)", "cells_in_the_ending": 1, "outer_planes_before_relaxing": "S₂, Pd₂ at 0.6 Å, S₂ at 1.2 Å", "on_the_relaxed_bare_face": "each element's outermost atom lies at a depth of 0.0 Å for S and 0.6 Å for Pd", "note": "The lattice lengths are the unstrained crystal's, and the bare levels the strained film's.", "hse06_gap_eV": 0.91, "r2scan_rvv10_gap_without_spin_orbit_coupling_eV": 0.12, "spin_orbit_coupling_included": true, "bare_ionisation_energy_eV": 5.42, "bare_electron_affinity_eV": 4.51}, "fit": "4 cells of PdS₂(001) on 5 of Ba₄As₂O(001), with [010] along [2-10], in 131.9 Å² and 249 atoms; the film is strained by +4.8% and +3.3% in the plane and −7.0% along its normal", "values": {"valence_offset_eV": -0.54, "conduction_offset_eV": -0.77, "work_of_separation_J_per_m2": 0.67, "shortest_distance_across_A": 3.06, "interface_dipole_eV": 1.6, "alignment": "staggered (type II), with the lower conduction edge in PdS₂ and the higher valence edge in Ba₄As₂O"}, "standard_errors": {"valence_offset_eV": 0.2, "conduction_offset_eV": 0.2, "interface_dipole_eV": 0.2}, "definitions": {"valence_offset_eV": "The film's valence edge less the substrate's.", "conduction_offset_eV": "The film's conduction edge less the substrate's.", "work_of_separation_J_per_m2": "The energy to part the interface into two relaxed slabs, with the film still strained.", "shortest_distance_across_A": "The shortest distance between an atom of the substrate and one of the film.", "interface_dipole_eV": "How far joining raises the film's levels against the substrate's, from where a common vacuum level puts them.", "standard_errors": "Rough allowances for tied endings, a field in a slab, charge in r²SCAN's bands or a semimetal's gap on the k-mesh. They aren't statistical, and leave out the method's own error."}, "search": ["the learned potential PET-MAD, with D3's dispersion, relaxed 32 placings, and has a work of separation of 0.77 J/m² for this one", "Ba₄As₂O ends, before relaxing and in one cell of its face, in Ba, As at 0.7 Å", "PdS₂ ends, before relaxing and in one cell of its face, in S₂, Pd₂ at 0.6 Å, S₂ at 1.2 Å"], "other_endings": [], "bonding": "shortest distance across 3.06 Å (S–Ba, the film's atom first); contacts within 1.17 times their covalent radii and 0.7 Å of both atoms' shortest: S–Ba 9.1 per nm² at 3.06–3.58 Å, Pd–Ba 5.3 per nm² at 3.24–3.82 Å", "structure": {"cell_A": [[5.136, 10.272, 0.0], [-10.272, 5.136, 0.0], [0.0, 0.0, 60.48]], "symbols": "Ba As Ba Ba O As Ba Ba As Ba Ba O As Ba Ba As Ba Ba O As Ba Ba As Ba Ba O As Ba Ba As Ba Ba O As Ba Ba As Ba Ba O As Ba Ba As Ba Ba O As Ba Ba As Ba Ba O As Ba Ba As Ba Ba O As Ba Ba As Ba Ba O As Ba Ba As Ba Ba O As Ba Ba As Ba Ba O As Ba Ba As Ba Ba O As Ba Ba As Ba Ba O As Ba Ba As Ba Ba O As Ba S S Pd Pd S S S S Pd Pd S S S S Pd Pd S S S S Pd Pd S S S S Pd Pd S S S S Pd Pd S S S S Pd Pd S S S S Pd Pd S S S S Pd Pd S S S S Pd Pd S S S S Pd Pd S S S S Pd Pd S S S S Pd Pd S S S S Pd Pd S S S S Pd Pd S S S S Pd Pd S S S S Pd Pd S S S S Pd Pd S S S S Pd Pd S S S S Pd Pd S S S S Pd Pd S S S S Pd Pd S S S S Pd Pd S S S S Pd Pd S S", "substrate_atoms": 105, "positions_from_the_learned_potential_A": [[-5.13, 5.15, 7.74], [-2.57, 7.7, 8.47], [-2.57, 5.14, 10.71], [-5.14, 7.71, 10.72], [-5.13, 5.14, 10.3], [-2.57, 7.7, 13.21], [-5.14, 5.14, 13.89], [-2.57, 7.7, 16.47], [-5.14, 5.14, 17.15], [-5.14, 7.7, 19.49], [-2.57, 5.14, 19.49], [-2.57, 7.7, 19.49], [-5.14, 5.14, 21.83], [-2.57, 7.7, 22.51], [-5.14, 5.14, 25.09], [-2.57, 7.7, 25.77], [-2.58, 5.12, 28.02], [-5.13, 7.72, 28.27], [-5.13, 5.15, 27.69], [-2.54, 7.43, 30.42], [-4.95, 4.7, 31.45], [-5.13, 10.29, 7.74], [-2.57, 12.84, 8.47], [-2.57, 10.27, 10.71], [-5.14, 12.85, 10.72], [-5.13, 10.28, 10.3], [-2.57, 12.84, 13.21], [-5.14, 10.27, 13.89], [-2.57, 12.84, 16.47], [-5.14, 10.27, 17.15], [-5.14, 12.84, 19.49], [-2.57, 10.27, 19.49], [-2.57, 12.84, 19.49], [-5.14, 10.27, 21.83], [-2.57, 12.84, 22.51], [-5.14, 10.27, 25.09], [-2.57, 12.84, 25.77], [-2.57, 10.25, 28.41], [-5.07, 12.84, 28.22], [-5.09, 10.27, 27.74], [-2.44, 13.08, 30.41], [-6.14, 10.35, 31.85], [0.0, 0.01, 7.74], [-7.71, 7.7, 8.47], [-7.71, 5.14, 10.71], [-0.0, 2.57, 10.72], [-10.27, 5.14, 10.3], [-7.7, 7.7, 13.21], [0.0, 0.0, 13.89], [-7.7, 7.7, 16.47], [0.0, 0.0, 17.15], [0.0, 2.57, 19.49], [-7.7, 5.14, 19.49], [-7.7, 7.7, 19.49], [0.0, 0.0, 21.83], [-7.7, 7.7, 22.51], [0.0, 0.0, 25.09], [-7.7, 7.7, 25.77], [-7.69, 5.22, 28.05], [-0.04, 2.57, 28.19], [-10.27, 5.14, 27.69], [-7.82, 7.83, 30.43], [-9.5, 5.22, 31.64], [0.0, 5.15, 7.74], [2.56, 7.7, 8.47], [2.57, 5.14, 10.71], [-0.0, 7.71, 10.72], [0.0, 5.14, 10.3], [2.57, 7.7, 13.21], [0.0, 5.14, 13.89], [2.57, 7.7, 16.47], [0.0, 5.14, 17.15], [0.0, 7.7, 19.49], [2.57, 5.14, 19.49], [2.57, 7.7, 19.49], [0.0, 5.14, 21.83], [2.57, 7.7, 22.51], [0.0, 5.14, 25.09], [2.57, 7.7, 25.77], [2.56, 5.16, 28.08], [-0.01, 7.69, 28.2], [0.01, 5.12, 27.66], [2.57, 7.71, 30.42], [-0.47, 5.06, 31.58], [0.0, 10.29, 7.74], [-2.57, 2.57, 8.47], [2.57, 10.27, 10.71], [-5.14, 2.57, 10.72], [0.0, 10.28, 10.3], [-2.57, 2.57, 13.21], [0.0, 10.27, 13.89], [-2.57, 2.57, 16.47], [0.0, 10.27, 17.15], [-5.14, 2.57, 19.49], [2.57, 10.27, 19.49], [-2.57, 2.57, 19.49], [0.0, 10.27, 21.83], [-2.57, 2.57, 22.51], [0.0, 10.27, 25.09], [-2.57, 2.57, 25.77], [2.59, 10.24, 28.15], [-0.04, 12.81, 28.08], [-0.02, 10.25, 27.75], [-2.63, 2.57, 30.41], [0.67, 10.29, 31.73], [1.65, 11.39, 52.74], [-1.06, 9.54, 52.74], [-2.62, 7.83, 52.16], [-3.92, 11.69, 52.16], [-4.34, 9.41, 51.68], [-1.62, 11.26, 51.68], [-1.75, 8.18, 49.2], [0.98, 10.03, 49.2], [-5.16, 9.18, 48.67], [-1.31, 10.46, 48.67], [-0.87, 12.74, 48.13], [-3.61, 10.89, 48.13], [1.7, 11.46, 45.7], [-1.04, 9.61, 45.7], [-2.6, 7.89, 45.16], [-3.88, 11.75, 45.16], [-4.32, 9.47, 44.63], [-1.58, 11.31, 44.63], [-1.75, 8.18, 42.2], [0.98, 10.03, 42.19], [-5.16, 9.18, 41.66], [-1.31, 10.46, 41.65], [-0.87, 12.74, 41.12], [-3.61, 10.89, 41.12], [1.7, 11.46, 38.69], [-1.04, 9.61, 38.69], [-2.59, 7.9, 38.17], [-3.88, 11.75, 38.17], [-4.3, 9.48, 37.62], [-1.59, 11.32, 37.61], [-1.72, 8.25, 35.07], [0.95, 10.11, 35.13], [-5.09, 9.19, 34.72], [-1.31, 10.53, 34.56], [-0.83, 12.8, 33.95], [-3.58, 10.89, 33.99], [-0.92, 6.25, 52.74], [-3.63, 4.4, 52.74], [-5.19, 2.7, 52.16], [-6.49, 6.56, 52.16], [-6.91, 4.28, 51.68], [-4.19, 6.12, 51.68], [-4.31, 3.05, 49.2], [-1.59, 4.89, 49.2], [-7.73, 4.04, 48.67], [-3.88, 5.32, 48.67], [-3.44, 7.6, 48.13], [-6.18, 5.76, 48.13], [-0.87, 6.32, 45.7], [-3.61, 4.47, 45.7], [-5.16, 2.76, 45.16], [-6.45, 6.61, 45.16], [-6.89, 4.33, 44.63], [-4.15, 6.18, 44.63], [-4.32, 3.04, 42.2], [-1.59, 4.89, 42.19], [-7.73, 4.04, 41.66], [-3.88, 5.32, 41.65], [-3.44, 7.6, 41.12], [-6.18, 5.76, 41.12], [-0.87, 6.32, 38.69], [-3.61, 4.47, 38.69], [-5.16, 2.76, 38.16], [-6.44, 6.61, 38.16], [-6.88, 4.34, 37.61], [-4.16, 6.19, 37.62], [-4.3, 3.1, 35.12], [-1.56, 4.97, 35.09], [-7.69, 4.07, 34.56], [-3.86, 5.39, 34.67], [-3.43, 7.64, 34.02], [-6.14, 5.8, 34.14], [-3.49, 13.96, 52.74], [-6.2, 12.1, 52.74], [2.52, 5.26, 52.16], [1.22, 9.12, 52.16], [0.79, 6.85, 51.68], [3.52, 8.69, 51.68], [-6.88, 10.75, 49.2], [-4.16, 12.6, 49.2], [-0.03, 6.61, 48.67], [3.82, 7.89, 48.67], [4.26, 10.17, 48.13], [1.53, 8.32, 48.13], [-3.44, 14.02, 45.7], [-6.17, 12.18, 45.7], [2.54, 5.33, 45.16], [1.26, 9.18, 45.16], [0.82, 6.9, 44.63], [3.55, 8.74, 44.63], [-6.89, 10.75, 42.2], [-4.16, 12.59, 42.19], [-0.03, 6.61, 41.66], [3.82, 7.89, 41.65], [4.26, 10.17, 41.12], [1.53, 8.32, 41.12], [-3.44, 14.02, 38.69], [-6.17, 12.18, 38.69], [2.54, 5.33, 38.17], [1.26, 9.18, 38.17], [0.83, 6.91, 37.62], [3.54, 8.76, 37.63], [-6.81, 10.8, 35.12], [-4.13, 12.63, 35.04], [0.01, 6.67, 34.64], [3.84, 7.93, 34.64], [4.19, 10.2, 34.19], [1.56, 8.36, 34.09], [-6.06, 8.82, 52.74], [-8.77, 6.97, 52.74], [-0.05, 0.13, 52.16], [-1.35, 3.99, 52.16], [-1.77, 1.71, 51.68], [0.95, 3.56, 51.68], [-9.45, 5.62, 49.2], [-6.73, 7.46, 49.2], [-2.6, 1.47, 48.67], [1.26, 2.76, 48.67], [1.69, 5.03, 48.13], [-1.04, 3.19, 48.13], [-6.01, 8.89, 45.7], [-8.74, 7.04, 45.7], [-0.03, 0.19, 45.16], [-1.31, 4.04, 45.16], [-1.75, 1.76, 44.63], [0.98, 3.61, 44.63], [-9.45, 5.61, 42.2], [-6.73, 7.46, 42.19], [-2.6, 1.47, 41.66], [1.26, 2.76, 41.65], [1.69, 5.03, 41.12], [-1.04, 3.19, 41.12], [-6.01, 8.89, 38.69], [-8.74, 7.04, 38.69], [-0.03, 0.19, 38.17], [-1.31, 4.04, 38.18], [-1.74, 1.77, 37.62], [0.98, 3.62, 37.63], [-9.39, 5.65, 35.08], [-6.71, 7.53, 35.17], [-2.59, 1.52, 34.68], [1.28, 2.8, 34.64], [1.7, 5.06, 34.12], [-1.0, 3.19, 34.1]], "relaxed_positions_A": [[-5.13, 5.15, 7.74], [-2.57, 7.7, 8.47], [-2.57, 5.14, 10.71], [-5.14, 7.71, 10.72], [-5.13, 5.14, 10.3], [-2.57, 7.7, 13.21], [-5.14, 5.14, 13.89], [-2.57, 7.7, 16.47], [-5.14, 5.14, 17.15], [-5.14, 7.7, 19.49], [-2.57, 5.14, 19.49], [-2.57, 7.7, 19.49], [-5.14, 5.14, 21.83], [-2.57, 7.7, 22.51], [-5.14, 5.14, 25.09], [-2.57, 7.7, 25.77], [-2.57, 5.11, 28.0], [-5.14, 7.73, 28.21], [-5.13, 5.16, 27.74], [-2.55, 7.42, 30.4], [-4.9, 4.85, 31.39], [-5.13, 10.29, 7.74], [-2.57, 12.84, 8.47], [-2.57, 10.27, 10.71], [-5.14, 12.85, 10.72], [-5.13, 10.28, 10.3], [-2.57, 12.84, 13.21], [-5.14, 10.27, 13.89], [-2.57, 12.84, 16.47], [-5.14, 10.27, 17.15], [-5.14, 12.84, 19.49], [-2.57, 10.27, 19.49], [-2.57, 12.84, 19.49], [-5.14, 10.27, 21.83], [-2.57, 12.84, 22.51], [-5.14, 10.27, 25.09], [-2.57, 12.84, 25.77], [-2.56, 10.27, 28.35], [-5.1, 12.84, 28.22], [-5.09, 10.29, 27.74], [-2.42, 13.07, 30.4], [-6.1, 10.38, 31.87], [0.0, 0.01, 7.74], [-7.71, 7.7, 8.47], [-7.71, 5.14, 10.71], [-0.0, 2.57, 10.72], [-10.27, 5.14, 10.3], [-7.7, 7.7, 13.21], [0.0, 0.0, 13.89], [-7.7, 7.7, 16.47], [0.0, 0.0, 17.15], [0.0, 2.57, 19.49], [-7.7, 5.14, 19.49], [-7.7, 7.7, 19.49], [0.0, 0.0, 21.83], [-7.7, 7.7, 22.51], [0.0, 0.0, 25.09], [-7.7, 7.7, 25.77], [-7.68, 5.19, 28.03], [-0.02, 2.56, 28.16], [-10.27, 5.12, 27.72], [-7.77, 7.83, 30.42], [-9.44, 5.29, 31.66], [0.0, 5.15, 7.74], [2.56, 7.7, 8.47], [2.57, 5.14, 10.71], [-0.0, 7.71, 10.72], [0.0, 5.14, 10.3], [2.57, 7.7, 13.21], [0.0, 5.14, 13.89], [2.57, 7.7, 16.47], [0.0, 5.14, 17.15], [0.0, 7.7, 19.49], [2.57, 5.14, 19.49], [2.57, 7.7, 19.49], [0.0, 5.14, 21.83], [2.57, 7.7, 22.51], [0.0, 5.14, 25.09], [2.57, 7.7, 25.77], [2.57, 5.16, 28.06], [-0.01, 7.7, 28.14], [0.01, 5.12, 27.71], [2.45, 7.66, 30.44], [-0.3, 5.1, 31.48], [0.0, 10.29, 7.74], [-2.57, 2.57, 8.47], [2.57, 10.27, 10.71], [-5.14, 2.57, 10.72], [0.0, 10.28, 10.3], [-2.57, 2.57, 13.21], [0.0, 10.27, 13.89], [-2.57, 2.57, 16.47], [0.0, 10.27, 17.15], [-5.14, 2.57, 19.49], [2.57, 10.27, 19.49], [-2.57, 2.57, 19.49], [0.0, 10.27, 21.83], [-2.57, 2.57, 22.51], [0.0, 10.27, 25.09], [-2.57, 2.57, 25.77], [2.59, 10.24, 28.16], [-0.01, 12.82, 28.06], [-0.01, 10.26, 27.74], [-2.59, 2.58, 30.41], [0.58, 10.4, 31.75], [1.63, 11.37, 52.65], [-1.08, 9.52, 52.64], [-2.63, 7.81, 52.07], [-3.93, 11.68, 52.07], [-4.36, 9.4, 51.58], [-1.63, 11.24, 51.58], [-1.76, 8.17, 49.1], [0.96, 10.01, 49.1], [-5.18, 9.16, 48.57], [-1.33, 10.44, 48.57], [-0.89, 12.72, 48.04], [-3.62, 10.87, 48.03], [1.68, 11.44, 45.61], [-1.05, 9.59, 45.61], [-2.61, 7.88, 45.07], [-3.9, 11.73, 45.06], [-4.33, 9.45, 44.53], [-1.6, 11.3, 44.53], [-1.77, 8.16, 42.1], [0.96, 10.01, 42.1], [-5.18, 9.16, 41.56], [-1.33, 10.44, 41.56], [-0.89, 12.72, 41.02], [-3.62, 10.87, 41.02], [1.68, 11.44, 38.59], [-1.05, 9.59, 38.59], [-2.61, 7.88, 38.05], [-3.9, 11.73, 38.05], [-4.33, 9.45, 37.51], [-1.6, 11.3, 37.5], [-1.74, 8.23, 35.03], [0.96, 10.09, 35.12], [-5.1, 9.19, 34.72], [-1.32, 10.52, 34.55], [-0.82, 12.8, 33.89], [-3.59, 10.9, 33.98], [-0.93, 6.23, 52.65], [-3.65, 4.38, 52.64], [-5.2, 2.68, 52.07], [-6.5, 6.54, 52.07], [-6.92, 4.26, 51.58], [-4.2, 6.11, 51.58], [-4.33, 3.03, 49.1], [-1.61, 4.88, 49.1], [-7.75, 4.02, 48.57], [-3.9, 5.31, 48.57], [-3.46, 7.58, 48.04], [-6.19, 5.74, 48.03], [-0.89, 6.3, 45.61], [-3.62, 4.46, 45.61], [-5.18, 2.74, 45.07], [-6.46, 6.59, 45.06], [-6.9, 4.32, 44.53], [-4.17, 6.16, 44.53], [-4.33, 3.03, 42.1], [-1.6, 4.87, 42.1], [-7.75, 4.02, 41.56], [-3.9, 5.31, 41.56], [-3.46, 7.58, 41.02], [-6.19, 5.74, 41.02], [-0.89, 6.3, 38.59], [-3.62, 4.46, 38.59], [-5.18, 2.74, 38.04], [-6.46, 6.59, 38.05], [-6.9, 4.31, 37.51], [-4.17, 6.16, 37.51], [-4.32, 3.09, 35.08], [-1.57, 4.96, 35.05], [-7.72, 4.07, 34.52], [-3.87, 5.38, 34.63], [-3.43, 7.64, 33.98], [-6.16, 5.8, 34.12], [-3.5, 13.94, 52.65], [-6.21, 12.09, 52.64], [2.5, 5.25, 52.07], [1.2, 9.11, 52.07], [0.78, 6.83, 51.58], [3.5, 8.67, 51.58], [-6.9, 10.73, 49.1], [-4.18, 12.58, 49.1], [-0.04, 6.59, 48.57], [3.81, 7.87, 48.57], [4.25, 10.15, 48.04], [1.51, 8.31, 48.03], [-3.46, 14.01, 45.61], [-6.19, 12.16, 45.61], [2.53, 5.31, 45.07], [1.24, 9.16, 45.06], [0.8, 6.88, 44.53], [3.54, 8.73, 44.53], [-6.9, 10.73, 42.1], [-4.17, 12.58, 42.1], [-0.04, 6.59, 41.56], [3.81, 7.87, 41.56], [4.25, 10.15, 41.02], [1.51, 8.31, 41.02], [-3.46, 14.01, 38.59], [-6.19, 12.16, 38.59], [2.52, 5.31, 38.06], [1.24, 9.16, 38.06], [0.81, 6.89, 37.52], [3.53, 8.73, 37.52], [-6.84, 10.81, 35.11], [-4.13, 12.63, 35.0], [0.0, 6.65, 34.59], [3.83, 7.92, 34.58], [4.19, 10.2, 34.14], [1.53, 8.38, 34.02], [-6.07, 8.8, 52.65], [-8.78, 6.95, 52.64], [-0.06, 0.11, 52.07], [-1.37, 3.97, 52.07], [-1.79, 1.69, 51.58], [0.93, 3.54, 51.58], [-9.47, 5.6, 49.1], [-6.74, 7.44, 49.1], [-2.61, 1.45, 48.57], [1.24, 2.74, 48.57], [1.68, 5.01, 48.04], [-1.06, 3.17, 48.03], [-6.02, 8.87, 45.61], [-8.76, 7.02, 45.61], [-0.04, 0.17, 45.07], [-1.33, 4.03, 45.06], [-1.76, 1.75, 44.53], [0.97, 3.59, 44.53], [-9.47, 5.6, 42.1], [-6.74, 7.44, 42.1], [-2.61, 1.45, 41.56], [1.24, 2.74, 41.56], [1.68, 5.01, 41.02], [-1.06, 3.17, 41.02], [-6.02, 8.87, 38.59], [-8.76, 7.02, 38.59], [-0.05, 0.17, 38.07], [-1.33, 4.03, 38.06], [-1.76, 1.75, 37.52], [0.96, 3.6, 37.52], [-9.42, 5.66, 35.05], [-6.72, 7.51, 35.14], [-2.61, 1.52, 34.63], [1.26, 2.8, 34.58], [1.72, 5.07, 34.08], [-1.02, 3.22, 34.03]], "largest_force_eV_per_A": 0.034}, "notes_on_the_results": {"warnings": ["The slab of Ba₄As₂O carries a field, by which its levels are put 0.51 eV higher at the interface than in its middle. The values are less sure for that.", "Alone, the slab of PdS₂ has states deep in its gap, as a face that isn't fully reconstructed does. Its bare levels, the dipole and the work may therefore be far from a real surface's, and so may the line-up where the crystals hardly bond.", "In r²SCAN's narrower gaps the two crystals' bands overlap, so charge that passes between them may make the offsets too small.", "The joined cell has rearranged, moving an atom of Ba in Ba₄As₂O by 1.2 Å, and another search could end elsewhere.", "The crystals have begun to react or mix, and the values include that. These atoms have lost at least half of their shortest bonds to their own crystal, and are bonded to the other: 1 Ba of Ba₄As₂O (from O to Pd) and 2 Ba of Ba₄As₂O (from O to S)."]}, "run_times": ["structure search with the learned potential PET-MAD and D3 (249 atoms): 258 s on 16 vCPUs (Intel Xeon).", "r²SCAN+rVV10 potentials and edges of a bulk crystal in our DFT code, 2 runs (7 to 12 atoms): 5 to 6 s each on 16 vCPUs (AMD EPYC).", "HSE06 band edges of a bulk crystal in our DFT code, 2 runs (7 to 12 atoms): 8 to 10 s each on 16 vCPUs (AMD EPYC).", "r²SCAN+rVV10 relaxation of a slab in our DFT code, 3 runs (105 to 249 atoms): 142 to 2,722 s each on 16 vCPUs (AMD EPYC, Intel Xeon).", "r²SCAN+rVV10 single point of a slab in our DFT code, 3 runs (105 to 249 atoms): 159 to 1,008 s each on 16 vCPUs (Intel Xeon)."]}